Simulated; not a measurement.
{"reaction": "MgCp2 + HCOOH → Mg(HCOO)Cp + CpH", "what": "Protolysis in the gas: the HCOO of HCOOH takes the place of Cp on Mg, and that leaves with its H.", "abbreviations": {"CpH": "cyclopentadiene, C5H6", "Cp": "cyclopentadienyl, C5H5", "HCOO": "formate"}, "about": "One reaction of two uncharged molecules in the gas. The first is a precursor for atomic layer or chemical vapour deposition, a fragment of one or the product of its earlier exchanges, and the other a co-reactant, etchant, by-product or radical that it may meet. Such reactions run where doses overlap, and are only analogues of those on a surface. The reaction was listed by rule, so the same pair may react faster in another way, and its molecules may never have been made. Each is taken as a monomer, though some, such as BH3 and many of Al's, dimerise. Formulas show which atoms are joined, and no multiple bonds.", "method": {"program": "PySCF 2.15.1, in Gaussian basis sets with density fitting. Elements beyond Kr have scalar-relativistic core potentials, and lighter ones no relativity.", "search": "The learned potential OrbMol-v2 searched each molecule's shapes, conformers and spins. It sought the path from random guesses with the bonds half made, and by drawing the free molecules together, and followed each saddle down on both sides. Isomers of one complex are taken to interconvert freely.", "structures": "The lowest few forms of each molecule and the lowest path's saddles were relaxed in ωB97X-D3(BJ), in def2-TZVP with def2-SVP on C and H. So were that path's intermediates, and the reactants' complex and the deepest one where the potential binds them by over 34 kJ/mol, in one whole spin. That functional also gave the harmonic vibrations (by finite differences), the dipoles, the Mayer bond orders and the Hirshfeld charges, whose free atoms are spherical, spin-restricted Hartree–Fock ones.", "energies": "Single points on those structures in def2-TZVPD, with no counterpoise correction. ωB97M-V is the main method, and each molecule has the spin that is lowest in it. Open shells are unrestricted, and so is a singlet saddle, pair's complex or molecule with a partly filled d shell, where ωB97X-D3(BJ) finds that lower. Those states were tested for stability only in that functional, from which the others start. The d⁰ molecules of Cr, Ru and Os were tested too, unless a doubt says otherwise, but are taken as open shells only where all four functionals prefer that by 8 kJ/mol or more, since exact exchange favours it. Other singlet molecules are restricted and untested. r²SCAN has no exact exchange, and usually puts barriers too low. Spin–orbit coupling is left out, but for the levels of free O, OH and halogen atoms, which are from separate first-order PBE0 runs in our DFT code.", "CCSD(T)": "On restricted Hartree–Fock orbitals with a frozen core, in def2-TZVPP, plus MP2's change on going to def2-QZVPP. It isn't extrapolated to a complete basis. Transition metals' outer s and p shells, and the d shells of Ga to Br and In to I, are correlated in these valence bases with no counterpoise correction, which overbinds their saddles and complexes (by up to 26 kJ/mol, or 39%, in a few tests in MP2).", "thermal_terms": "Ideal gases at 1 bar, of rigid rotors with unscaled harmonic vibrations, each in one conformer. The entropy of modes under about 100 cm⁻¹ is damped by Grimme's formula. All the methods share these terms.", "rates": "Transition-state theory from the free reactants over each saddle, with Eckart's tunnelling. That is in series with their meeting, as hard spheres 5 Å across, and with the products' parting, by detailed balance with such a meeting (or for a single product, with its falling apart at kT/h). They're forward rates, in the limit of high pressure, with any complex in a steady state. An error of 10 kJ/mol changes one eightfold at 300 °C. The shared entropies' error can be tenfold too, and isn't in the spread."}, "known_errors": ["Against measurements on small molecules, ωB97M-V missed three of our five marks. Its reaction enthalpies are off by 7 kJ/mol on average (8%) in 27 cases with no transition metal, which passed, and by 20 (24%) in 14 with one, which missed. Its 16 rates of abstraction are off threefold on average, which passed. Its 12 other rates are off twentyfold, and their changes between like cases by 106%, which missed. The worst are its only two of transition metals: Ti(NMe2)4 with NH3 is ten million times too slow, for no known reason, and Fe(CO)4 with H2, which changes spin, 20,000 times too fast. Its 20 activation energies are off by 7 kJ/mol (42%), which missed. In that order CCSD(T), which lacks that Ti case, is off by 6%, 16%, elevenfold, eightfold and 21%. Four more cases have no calculated rate. Nearly all the rates are of silanes and germanes, and none is of Mo, W, Ru, Rh or Ir, nor of an exchange between centres, a silylation, an addition to an oxo or a transfer of O.", "In 47 random cases with a rate, most of them small, a separate search from other random starts gave one over ten times higher in 1 (2%), by 300,000 times, and over ten times lower in 2.", "DFT refines only the potential's lowest saddle for a stage, unless that fails. "], "molecules": {"MgCp2": {"spin": "singlet", "reacting_bonds": ["Mg–C 2.32 Å, order 0.27; summed over that group's 5 donor atoms, 1.33"], "charges_e": ["Mg +0.49"], "dipole_D": 0.0, "symmetry_number": 10}, "HCOOH": {"spin": "singlet", "reacting_bonds": ["H–O 0.97 Å, order 0.95"], "dipole_D": 1.52, "symmetry_number": 1}, "Mg(HCOO)Cp": {"spin": "singlet", "reacting_bonds": ["Mg–O 2.03 Å, order 0.45; summed over that group's 2 donor atoms, 0.90"], "charges_e": ["Mg +0.57"], "dipole_D": 0.26, "symmetry_number": 1}, "CpH": {"spin": "singlet", "reacting_bonds": ["H–C 1.11 Å, order 0.92"], "dipole_D": 0.49, "symmetry_number": 2}}, "reaction_enthalpy_at_298_K_kJ_mol": {"ωB97M-V": -64.3, "PW6B95-D3(BJ)": -59.1, "PBE0-D3(BJ)": -57.5, "r²SCAN-D4": -60.9, "CCSD(T)": -57.0, "range": "7.3 kJ/mol, 12% of their mean size", "signs": "agree"}, "of_which_zero_point_kJ_mol": -1.8, "ωB97M-V_reaction_free_energy_at_1_bar_kJ_mol": {"100 °C": -74.9, "200 °C": -77.7, "300 °C": -80.4, "400 °C": -83.1}, "paths": [{"whole_spin": "singlet", "tries": 176, "path": "The lowest found. A lower one may exist.", "stages": [{"saddle_between": "the reactants' complex and the products' complex, by descents on the potential, whose saddle is like this one", "imaginary_mode_cm-1": "1207i", "enthalpy_over_the_free_reactants_at_298_K_kJ_mol": {"ωB97M-V": -18.4, "PW6B95-D3(BJ)": -17.9, "PBE0-D3(BJ)": -31.1, "r²SCAN-D4": -41.2, "range": "23.3 kJ/mol, 86% of their mean size", "signs": "agree"}, "of_which_zero_point_kJ_mol": -10.6, "entropy_at_298_K_J_mol_K": -158.4, "parting": ["Mg–C 2.38 Å, order 0.26; summed over that group's 5 donor atoms, 0.71", "H–O 1.27 Å, order 0.42"], "forming": ["Mg–O 1.94 Å, order 0.43", "H–C 1.37 Å, order 0.47"], "charge_on_the_first_reactants_atoms_e": 0.11, "structure_Å": "Mg 0.00 0.00 0.00; C 1.40 1.80 -0.52; H 1.59 2.59 0.21; C 2.15 0.62 -0.68; H 3.03 0.33 -0.09; C 1.58 -0.13 -1.74; H 1.94 -1.09 -2.12; C 0.46 0.60 -2.24; H -0.18 0.29 -3.06; C 0.35 1.79 -1.48; H -0.40 2.58 -1.63; C -1.49 -1.75 -0.64; H -0.91 -2.03 -1.52; C -1.68 -2.53 0.49; H -1.24 -3.51 0.67; C -2.55 -1.82 1.40; H -3.20 -2.33 2.13; C -2.93 -0.60 0.73; H -3.62 0.15 1.14; C -2.27 -0.53 -0.48; H -2.39 0.26 -1.23; O 0.30 -0.05 1.91; C -0.01 -0.40 3.07; H 0.66 -0.08 3.90; O -1.02 -1.07 3.41; H -1.71 -1.39 2.39"}], "lowest_complexes_found": [{"what": "the products' complex", "enthalpy_over_the_free_reactants_at_298_K_kJ_mol": {"ωB97M-V": -102.7, "PW6B95-D3(BJ)": -97.6, "PBE0-D3(BJ)": -93.1, "r²SCAN-D4": -99.4, "range": "9.6 kJ/mol, 10% of their mean size", "signs": "agree"}, "entropy_at_298_K_J_mol_K": -138.5, "parting": ["Mg–C 2.79 Å, order 0.12; summed over that group's 5 donor atoms, 0.23", "H–O 2.61 Å, order 0.00"], "forming": ["Mg–O 2.05 Å, order 0.45; summed over that group's 2 donor atoms, 0.89", "H–C 1.10 Å, order 0.90"], "charge_on_the_first_reactants_atoms_e": 0.31}]}], "rates": {"°C": [100, 200, 300, 400], "log10_rate_constant_cm3_per_molecule_and_s": {"ωB97M-V": [-12.2, -12.6, -12.8, -13.0], "PW6B95-D3(BJ)": [-12.2, -12.6, -12.9, -13.0], "PBE0-D3(BJ)": [-10.4, -11.2, -11.7, -12.0], "r²SCAN-D4": [-9.6, -10.1, -10.8, -11.2], "range": [2.6, 2.5, 2.1, 1.8]}, "ωB97M-V_log10_chance_per_collision": [-2.7, -3.2, -3.5, -3.6], "ωB97M-V_limited_at_300_°C_by": "a saddle", "ωB97M-V_tunnelling_factor_at_the_highest_saddle": [1.0, 1.0, 1.0, 1.0]}, "doubts": ["Some of these results are doubtful; see the notes after them."], "notes_on_the_results": {"doubts": ["Its highest saddle lies below the free reactants in electronic energy, where transition-state theory overstates the rate. No barrier was sought on the way into the complex before it."]}, "run_times": ["search over shapes, conformers and spins, with the learned potential OrbMol-v2, 4 runs (5 to 21 atoms): 20 to 115 s each on 4 vCPUs (AMD EPYC).", "ωB97X-D3(BJ) relaxations and vibrations, and single points in four functionals, in PySCF, 2 runs (15 to 21 atoms): 630 to 1,475 s each on 8 vCPUs (AMD EPYC).", "ωB97X-D3(BJ) relaxations and vibrations, and single points in four functionals, in PySCF, 2 runs (5 to 11 atoms): 63 to 154 s each on 4 vCPUs (AMD EPYC).", "search for a reaction's path, with the learned potential OrbMol-v2, 2 runs (26 atoms): 1,259 to 1,500 s each on 16 vCPUs (AMD EPYC).", "ωB97X-D3(BJ) saddle search and vibrations, and single points in four functionals, in PySCF (26 atoms): 1,912 s on 16 vCPUs (AMD EPYC).", "ωB97X-D3(BJ) relaxation of a complex, its vibrations, and single points in four functionals, in PySCF (26 atoms): 1,953 s on 16 vCPUs (AMD EPYC).", "CCSD(T) in a triple-zeta basis, and MP2 in that and a quadruple-zeta one, in PySCF, 2 runs (15 to 21 atoms): 1,923 to 6,160 s each on 32 vCPUs (Intel Xeon).", "CCSD(T) in a triple-zeta basis, and MP2 in that and a quadruple-zeta one, in PySCF (5 atoms): 26 s on 4 vCPUs (AMD EPYC).", "CCSD(T) in a triple-zeta basis, and MP2 in that and a quadruple-zeta one, in PySCF (11 atoms): 295 s on 8 vCPUs (AMD EPYC)."]}